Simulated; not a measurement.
{"material": "Fd-3m Gd₂Ti₂O₇(100) on Pna2₁ MgSiN₂(010)", "family": "junctions of semiconductors and insulators", "design": {"substrate": "MgSiN2", "film": "Gd2Ti2O7", "fit": 1}, "method": "One abrupt interface between two stoichiometric slabs in vacuum, at 0 K, with the film strained to the substrate. Indices are on the axes of each space group's standard setting. Each crystal was relaxed beforehand in r²SCAN+rVV10 in VASP. The learned potential PET-MAD ranked its faces and endings, and with D3 chose the arrangement, and but for magnetic metals and some other magnets set the film's thinning and inner displacements and each slab's far face, which DFT holds as they are. r²SCAN+rVV10 in our DFT code (PAW, 480 eV, dipole correction) relaxed up to 6 Å on each side of the interface, and the same atoms of each slab alone, for up to three pairs of endings. The values are those of the pair with the highest work of separation less the cost of its two cuts, which is the potential's less what the bare slabs gain in DFT. Band edges are those of the unstrained bulk crystals in HSE06, plus any spin–orbit shift from r²SCAN in VASP, lined up by the atoms' potentials in each slab's middle, and followed to the interface along any field there.", "check_against_measurements": {"summary": "The valence offsets were compared with published measurements on 103 pairs, whatever face was measured, and the conduction offsets on 40, many of them derived from measured gaps. They were 0.91 and 0.93 eV off (root mean square). Half of the valence offsets were within 0.38 eV, but 19 missed by over 1 eV, and the worst by 3.9 eV. Sorted afterwards, those with a face that is said to be made neutral by a partly filled plane, or with a warning of a field, did no better than predicting no change, and those with a gap of over 6 eV were about 1.2 eV off. The work and the dipole are unchecked. About a fifth of the library was added after this comparison: most of its magnets, ordered alloys and semimetals, every crystal of over 24 atoms, and those with Pr, Nd or a noble gas.", "properties": {"valence offset": {"bar": "missed, with a mean error in a change of 0.92 eV, against a bar of 0.35 and 1.76 for predicting no change", "least_change_taken_as_resolved": "0.95 eV"}, "conduction offset": {"bar": "missed, with a mean error in a change of 0.70 eV, against a bar of 0.35 and 1.42 for predicting no change", "least_change_taken_as_resolved": "0.95 eV"}}}, "known_limit": "Where our DFT code holds a lanthanide's 4f shell in the core, it uses pslibrary's PAW files with an added f projector. That projector was set by agreement with VASP, so a repeat in VASP isn't wholly independent.", "warnings": ["The 4f electrons of Gd are held in the core, as for a trivalent atom, by pslibrary's PAW files with an added f projector that was set by agreement with VASP.", "Nothing tests how far the two crystals would react in time, or whether this interface could be grown. Other faces, endings or oxygen contents can give very different values."], "caution": "Some of these results are doubtful; see the notes after them.", "substrate": {"formula": "MgSiN2", "space_group": "Pna2_1", "lattice_lengths_A": [5.261, 6.445, 4.974], "face": "(010)", "cells_in_the_ending": 1, "outer_planes_before_relaxing": "MgSiN, N at 0.4 Å, MgSiN at 1.7 Å, N at 2.0 Å", "on_the_relaxed_bare_face": "each element's outermost atom lies at a depth of 0.0 Å for N, 0.2 Å for Mg and 0.5 Å for Si", "hse06_gap_eV": 5.59, "r2scan_rvv10_gap_without_spin_orbit_coupling_eV": 4.77, "spin_orbit_coupling_included": false, "bare_ionisation_energy_eV": 6.52, "bare_electron_affinity_eV": 0.94}, "film": {"formula": "Gd2Ti2O7", "space_group": "Fd-3m", "lattice_lengths_A": [10.132, 10.132, 10.132], "face": "(100)", "cells_in_the_ending": 1, "outer_planes_before_relaxing": "O, GdTi at 1.3 Å, O at 2.1 Å, O₄ at 2.5 Å (the cut goes through a plane of O₅, and leaves it partly filled, with O)", "on_the_relaxed_bare_face": "each element's outermost atom lies at a depth of 0.0 Å for O, 1.2 Å for Gd and 1.3 Å for Ti", "note": "The lattice lengths are the unstrained crystal's, and the bare levels the strained film's.", "hse06_gap_eV": 4.49, "r2scan_rvv10_gap_without_spin_orbit_coupling_eV": 3.29, "spin_orbit_coupling_included": true, "bare_ionisation_energy_eV": 7.09, "bare_electron_affinity_eV": 2.6}, "fit": "1 cell of Gd₂Ti₂O₇(100) on 2 of MgSiN₂(010), with [011] along [101], in 52.3 Å² and 184 atoms; the film is strained by +3.8% and −1.8% in the plane and −0.5% along its normal", "values": {"valence_offset_eV": -1.99, "conduction_offset_eV": -3.09, "work_of_separation_J_per_m2": 1.75, "shortest_distance_across_A": 1.72, "interface_dipole_eV": -1.42, "alignment": "staggered (type II), with the lower conduction edge in Gd₂Ti₂O₇ and the higher valence edge in MgSiN₂"}, "standard_errors": {}, "definitions": {"valence_offset_eV": "The film's valence edge less the substrate's.", "conduction_offset_eV": "The film's conduction edge less the substrate's.", "work_of_separation_J_per_m2": "The energy to part the interface into two relaxed slabs, with the film still strained.", "shortest_distance_across_A": "The shortest distance between an atom of the substrate and one of the film.", "interface_dipole_eV": "How far joining raises the film's levels against the substrate's, from where a common vacuum level puts them."}, "search": ["the learned potential PET-MAD, with D3's dispersion, relaxed 128 placings of 4 pairs of endings, and has a work of separation of 1.96 J/m² for this one", "MgSiN₂ ends, before relaxing and in one cell of its face, in MgSiN, N at 0.4 Å, MgSiN at 1.7 Å, N at 2.0 Å", "Gd₂Ti₂O₇ ends, before relaxing and in one cell of its face, in O, GdTi at 1.3 Å, O at 2.1 Å, O₄ at 2.5 Å (the cut goes through a plane of O₅, and leaves it partly filled, with O)", "the potential has no spin, and was given Y in place of Gd"], "other_endings": ["in the same DFT with Gd₂Ti₂O₇ ending in O₂, GdTi at 1.3 Å, O at 2.1 Å, O₃ at 2.5 Å (the cut goes through a plane of O₅, and leaves it partly filled, with O₂), which ranks 0.06 J/m² behind: valence offset −1.67 eV, conduction offset −2.76 eV, dipole +0.69 eV and work of separation 1.79 J/m², with a bare ionisation energy of 8.88 eV for Gd₂Ti₂O₇ and O–Si nearest across (its joined cell's furthest atom, of O, moved 2.14 Å; less sure, for a rearranged joined cell and a rearranged bare slab)", "in the same DFT with MgSiN₂ ending in another arrangement of the same planes and Gd₂Ti₂O₇ ending in O₂, GdTi at 1.3 Å, O at 2.1 Å, O₃ at 2.5 Å (the cut goes through a plane of O₅, and leaves it partly filled, with O₂), which ranks 0.10 J/m² behind: valence offset −1.93 eV, conduction offset −3.03 eV, dipole +0.45 eV and work of separation 1.93 J/m², with a bare ionisation energy of 6.50 eV for MgSiN₂, a bare ionisation energy of 8.88 eV for Gd₂Ti₂O₇ and O–Si nearest across (its joined cell's furthest atom, of O, moved 2.26 Å; less sure, for a rearranged joined cell, a rearranged bare slab and the start of a reaction or of mixing)"], "bonding": "shortest distance across 1.72 Å (O–Si, the film's atom first); contacts within 1.17 times their covalent radii and 0.7 Å of both atoms' shortest: O–Si 1.9 per nm² at 1.72 Å, Ti–N 1.9 per nm² at 1.82 Å, O–Mg 5.7 per nm² at 1.92–2.19 Å, Gd–N 1.9 per nm² at 2.31 Å", "structure": {"cell_A": [[4.974, 5.261, 0.0], [-4.974, 5.261, 0.0], [0.0, 0.0, 53.76]], "symbols": "N Si Mg N N Mg Si N N Si Mg N N Mg Si N N Si Mg N N Mg Si N N Si Mg N N Mg Si N N Si Mg N N Mg Si N N Si Mg N N Mg Si N N Si Mg N N Mg Si N N Si Mg N N Mg Si N N Si Mg N N Mg Si N N Si Mg N N Mg Si N N Si Mg N N Mg Si N N Si Mg N N Mg Si N O Gd Ti O O O O O O Gd Gd Ti Ti O O O O O O O Gd Gd Ti Ti O O O O O O O Gd Gd Ti Ti O O O O O O O Gd Gd Ti Ti O O O O O O O Gd Gd Ti Ti O O O O O O O Gd Gd Ti Ti O O O O O O O Gd Gd Ti Ti O O O O O O Gd Ti O", "substrate_atoms": 96, "positions_from_the_learned_potential_A": [[-2.08, 7.36, 6.6], [-2.63, 5.91, 7.09], [-0.06, 7.43, 6.75], [-4.25, 5.53, 6.99], [3.2, 4.99, 8.22], [2.48, 3.12, 8.33], [-0.04, 10.15, 8.39], [0.38, 3.2, 8.58], [0.38, 0.57, 9.81], [-0.07, 7.53, 9.99], [-2.48, 5.71, 10.06], [-1.79, 7.65, 10.19], [0.7, 2.89, 11.42], [-0.0, 10.08, 11.6], [2.42, 3.0, 11.61], [2.87, 4.69, 11.81], [-2.1, 7.32, 13.03], [-2.55, 5.63, 13.22], [-0.0, 7.45, 13.24], [-4.28, 5.52, 13.41], [3.18, 5.0, 14.64], [2.48, 3.07, 14.82], [-0.06, 10.15, 14.84], [0.38, 3.2, 15.03], [0.38, 0.57, 16.25], [-0.06, 7.52, 16.44], [-2.49, 5.7, 16.46], [-1.79, 7.63, 16.63], [0.69, 2.89, 17.87], [-0.0, 10.08, 18.04], [2.42, 3.0, 18.06], [2.87, 4.69, 18.25], [-2.1, 7.32, 19.47], [-2.56, 5.63, 19.67], [-0.0, 7.44, 19.7], [-4.28, 5.53, 19.86], [3.18, 5.03, 21.1], [2.48, 3.08, 21.21], [-0.05, 10.19, 21.33], [0.4, 3.22, 21.51], [0.44, 0.59, 22.72], [-0.09, 7.56, 22.87], [-2.17, 5.62, 22.99], [-1.84, 7.63, 23.05], [0.66, 2.75, 24.4], [-4.32, 5.18, 24.75], [2.22, 3.23, 24.14], [2.82, 4.7, 24.58], [2.89, 7.36, 6.6], [2.35, 5.91, 7.09], [-0.06, 2.17, 6.75], [0.72, 5.53, 6.99], [-1.77, 4.99, 8.22], [-2.5, 3.12, 8.33], [-0.04, 4.89, 8.39], [0.38, 8.46, 8.58], [0.38, 5.84, 9.81], [-0.07, 2.27, 9.99], [2.49, 5.71, 10.06], [-1.79, 2.39, 10.19], [0.7, 8.15, 11.42], [-0.0, 4.82, 11.6], [-2.55, 3.0, 11.61], [-2.1, 4.69, 11.81], [2.87, 7.32, 13.03], [2.42, 5.63, 13.22], [-0.0, 2.19, 13.24], [0.69, 5.52, 13.41], [-1.79, 5.0, 14.64], [-2.49, 3.07, 14.82], [-0.06, 4.89, 14.84], [0.38, 8.46, 15.03], [0.38, 5.83, 16.25], [-0.06, 2.26, 16.44], [2.48, 5.7, 16.46], [-1.79, 2.37, 16.63], [0.69, 8.15, 17.87], [-0.0, 4.82, 18.04], [-2.55, 3.0, 18.06], [-2.1, 4.69, 18.25], [2.87, 7.32, 19.47], [2.43, 5.63, 19.67], [-0.0, 2.2, 19.7], [0.71, 5.5, 19.83], [-1.78, 4.99, 21.06], [-2.52, 3.09, 21.24], [-0.06, 4.91, 21.28], [0.35, 8.5, 21.47], [0.31, 5.91, 22.63], [-0.09, 2.23, 22.89], [2.37, 5.76, 22.88], [-1.83, 2.37, 23.02], [0.6, 8.18, 24.32], [-0.64, 3.63, 25.71], [-2.66, 3.05, 24.38], [-2.24, 4.64, 24.75], [1.08, 1.63, 47.16], [-2.79, 5.4, 45.92], [0.28, 2.62, 45.91], [1.12, 4.09, 45.31], [-1.22, 6.48, 45.02], [-1.53, 3.03, 45.46], [3.89, 4.82, 44.9], [1.02, 1.54, 44.63], [-3.51, 4.16, 44.27], [2.87, 3.08, 44.07], [0.16, 5.47, 43.66], [-2.25, 2.9, 43.69], [-0.0, 0.09, 43.6], [-1.11, 1.45, 42.79], [1.52, 4.03, 42.51], [1.36, 7.18, 42.79], [-3.59, 6.02, 42.27], [-0.64, 9.24, 42.45], [-1.33, 4.07, 42.64], [-0.94, 6.6, 41.9], [2.77, 5.18, 41.13], [0.32, 2.6, 41.31], [-2.29, 5.34, 41.19], [0.25, 7.87, 41.23], [-3.42, 3.96, 40.44], [-0.94, 1.33, 39.97], [-0.94, 8.73, 39.98], [-0.93, 4.45, 39.98], [1.09, 6.59, 39.97], [-2.96, 6.58, 39.97], [1.55, 3.96, 39.5], [-2.18, 2.64, 38.71], [-4.67, 5.27, 38.71], [-2.18, 7.9, 38.71], [0.31, 5.27, 38.71], [-0.94, 6.59, 37.92], [-3.42, 3.96, 37.45], [1.56, 1.82, 37.45], [1.54, 6.1, 37.45], [-0.47, 3.95, 37.46], [3.58, 3.96, 37.46], [-0.94, 1.33, 36.98], [-2.18, 5.27, 36.19], [0.31, 7.9, 36.19], [2.8, 5.27, 36.19], [0.31, 2.64, 36.19], [1.55, 3.96, 35.4], [-0.94, 6.59, 34.93], [-0.94, 3.47, 34.94], [4.04, 4.45, 34.94], [1.09, 1.33, 34.93], [2.01, 6.58, 34.93], [-3.42, 3.96, 34.46], [-2.18, 7.9, 33.67], [0.31, 5.27, 33.67], [-2.18, 2.64, 33.67], [-4.67, 5.27, 33.67], [-0.94, 1.33, 32.88], [1.55, 3.96, 32.41], [1.56, 7.08, 32.41], [-3.43, 6.1, 32.4], [-0.47, 9.21, 32.42], [-1.4, 3.96, 32.41], [-0.94, 6.59, 31.94], [2.8, 5.29, 31.16], [0.35, 2.59, 31.14], [-2.16, 5.25, 31.25], [0.39, 7.83, 31.17], [-3.4, 3.97, 30.44], [-0.94, 1.3, 29.84], [-0.87, 8.84, 29.84], [-0.93, 4.38, 30.0], [1.13, 6.62, 29.92], [-3.09, 6.59, 29.76], [1.59, 3.96, 29.58], [-2.18, 2.82, 28.81], [-4.54, 5.2, 28.71], [-2.07, 7.97, 28.8], [0.24, 5.07, 28.64], [-1.0, 6.49, 28.15], [1.24, 8.82, 27.6], [1.43, 5.8, 27.28], [-0.42, 3.71, 27.61], [3.15, 3.55, 27.18], [-0.21, 0.43, 26.58], [0.11, 7.5, 26.48], [2.99, 5.46, 26.24], [2.81, 7.37, 25.7]], "relaxed_positions_A": [[-2.08, 7.36, 6.6], [-2.63, 5.91, 7.09], [-0.06, 7.43, 6.75], [-4.25, 5.53, 6.99], [3.2, 4.99, 8.22], [2.48, 3.12, 8.33], [-0.04, 10.15, 8.39], [0.38, 3.2, 8.58], [0.38, 0.57, 9.81], [-0.07, 7.53, 9.99], [-2.48, 5.71, 10.06], [-1.79, 7.65, 10.19], [0.7, 2.89, 11.42], [-0.0, 10.08, 11.6], [2.42, 3.0, 11.61], [2.87, 4.69, 11.81], [-2.1, 7.32, 13.03], [-2.55, 5.63, 13.22], [-0.0, 7.45, 13.24], [-4.28, 5.52, 13.41], [3.18, 5.0, 14.64], [2.48, 3.07, 14.82], [-0.06, 10.15, 14.84], [0.38, 3.2, 15.03], [0.38, 0.57, 16.25], [-0.06, 7.52, 16.44], [-2.49, 5.7, 16.46], [-1.79, 7.63, 16.63], [0.69, 2.89, 17.87], [-0.0, 10.08, 18.04], [2.42, 3.0, 18.06], [2.87, 4.69, 18.25], [-2.1, 7.32, 19.47], [-2.56, 5.63, 19.67], [-0.0, 7.44, 19.68], [-4.29, 5.53, 19.87], [3.18, 5.03, 21.11], [2.49, 3.08, 21.22], [-0.06, 10.19, 21.32], [0.41, 3.23, 21.54], [0.43, 0.58, 22.73], [-0.09, 7.57, 22.87], [-2.17, 5.63, 22.99], [-1.83, 7.64, 23.09], [0.64, 2.7, 24.43], [-4.29, 5.22, 24.76], [2.18, 3.21, 24.15], [2.73, 4.7, 24.64], [2.89, 7.36, 6.6], [2.35, 5.91, 7.09], [-0.06, 2.17, 6.75], [0.72, 5.53, 6.99], [-1.77, 4.99, 8.22], [-2.5, 3.12, 8.33], [-0.04, 4.89, 8.39], [0.38, 8.46, 8.58], [0.38, 5.84, 9.81], [-0.07, 2.27, 9.99], [2.49, 5.71, 10.06], [-1.79, 2.39, 10.19], [0.7, 8.15, 11.42], [-0.0, 4.82, 11.6], [-2.55, 3.0, 11.61], [-2.1, 4.69, 11.81], [2.87, 7.32, 13.03], [2.42, 5.63, 13.22], [-0.0, 2.19, 13.24], [0.69, 5.52, 13.41], [-1.79, 5.0, 14.64], [-2.49, 3.07, 14.82], [-0.06, 4.89, 14.84], [0.38, 8.46, 15.03], [0.38, 5.83, 16.25], [-0.06, 2.26, 16.44], [2.48, 5.7, 16.46], [-1.79, 2.37, 16.63], [0.69, 8.15, 17.87], [-0.0, 4.82, 18.04], [-2.55, 3.0, 18.06], [-2.1, 4.69, 18.25], [2.87, 7.32, 19.47], [2.43, 5.63, 19.67], [-0.0, 2.21, 19.7], [0.7, 5.5, 19.85], [-1.79, 4.98, 21.07], [-2.53, 3.09, 21.23], [-0.06, 4.91, 21.29], [0.35, 8.49, 21.46], [0.31, 5.92, 22.65], [-0.1, 2.22, 22.9], [2.37, 5.76, 22.88], [-1.84, 2.36, 23.04], [0.6, 8.22, 24.31], [-0.64, 3.63, 25.72], [-2.66, 3.06, 24.38], [-2.22, 4.65, 24.78], [1.08, 1.58, 47.24], [-2.79, 5.36, 46.0], [0.28, 2.57, 45.99], [1.11, 4.05, 45.39], [-1.23, 6.43, 45.1], [-1.54, 2.99, 45.54], [3.89, 4.78, 44.98], [1.01, 1.5, 44.71], [-3.51, 4.12, 44.36], [2.86, 3.04, 44.15], [0.16, 5.43, 43.75], [-2.26, 2.86, 43.77], [-0.01, 0.05, 43.68], [-1.12, 1.41, 42.87], [1.52, 3.99, 42.59], [1.36, 7.14, 42.87], [-3.59, 5.98, 42.35], [-0.64, 9.2, 42.53], [-1.33, 4.03, 42.72], [-0.95, 6.55, 41.98], [2.76, 5.13, 41.21], [0.32, 2.56, 41.39], [-2.29, 5.3, 41.27], [0.25, 7.83, 41.31], [-3.43, 3.91, 40.52], [-0.94, 1.28, 40.05], [-0.95, 8.69, 40.06], [-0.93, 4.41, 40.06], [1.09, 6.55, 40.05], [-2.96, 6.54, 40.05], [1.55, 3.92, 39.58], [-2.18, 2.6, 38.79], [-4.67, 5.23, 38.79], [-2.18, 7.86, 38.79], [0.31, 5.23, 38.79], [-0.94, 6.55, 38.0], [-3.43, 3.91, 37.53], [1.55, 1.77, 37.53], [1.54, 6.06, 37.53], [-0.47, 3.91, 37.54], [3.57, 3.92, 37.54], [-0.94, 1.29, 37.06], [-2.18, 5.23, 36.27], [0.3, 7.86, 36.27], [2.79, 5.23, 36.27], [0.31, 2.6, 36.27], [1.55, 3.91, 35.48], [-0.94, 6.54, 35.01], [-0.95, 3.42, 35.02], [4.04, 4.41, 35.02], [1.09, 1.29, 35.01], [2.01, 6.54, 35.01], [-3.43, 3.92, 34.54], [-2.18, 7.86, 33.75], [0.31, 5.23, 33.75], [-2.18, 2.6, 33.75], [-4.67, 5.23, 33.75], [-0.94, 1.28, 32.96], [1.55, 3.91, 32.49], [1.55, 7.03, 32.49], [-3.43, 6.06, 32.49], [-0.47, 9.17, 32.5], [-1.4, 3.92, 32.49], [-0.94, 6.55, 32.02], [2.79, 5.24, 31.21], [0.34, 2.56, 31.2], [-2.16, 5.21, 31.28], [0.38, 7.78, 31.23], [-3.38, 3.91, 30.5], [-0.95, 1.26, 29.88], [-0.86, 8.78, 29.92], [-0.93, 4.36, 30.06], [1.1, 6.56, 30.0], [-3.06, 6.54, 29.86], [1.58, 3.9, 29.63], [-2.17, 2.78, 28.79], [-4.55, 5.16, 28.72], [-2.06, 7.95, 28.84], [0.25, 5.07, 28.69], [-1.01, 6.45, 28.2], [1.2, 8.78, 27.61], [1.5, 5.83, 27.41], [-0.4, 3.72, 27.63], [3.21, 3.58, 27.27], [-0.2, 0.46, 26.59], [0.11, 7.44, 26.44], [2.99, 5.48, 26.27], [2.76, 7.36, 25.73]], "largest_force_eV_per_A": 0.023}, "notes_on_the_results": {"warnings": ["Gd₂Ti₂O₇'s bare levels, and so the dipole, are those of its partly filled plane, and may be far from a real surface's. So may the line-up, where the crystals hardly bond.", "The joined cell has rearranged, moving an atom of Mg in MgSiN₂ by 1.8 Å and an atom of O in Gd₂Ti₂O₇ by 1.4 Å, and another search could end elsewhere."]}, "run_times": ["structure search with the learned potential PET-MAD and D3 (184 atoms): 924 s on 16 vCPUs (AMD EPYC).", "r²SCAN+rVV10 potentials and edges of a bulk crystal in our DFT code (16 atoms): 6 s on 16 vCPUs (AMD EPYC).", "HSE06 band edges of a bulk crystal in our DFT code (16 atoms): 16 s on 16 vCPUs (AMD EPYC).", "r²SCAN+rVV10 potentials and edges of a bulk crystal in our DFT code (22 atoms): 9 s on 16 vCPUs (AMD EPYC).", "HSE06 band edges of a bulk crystal in our DFT code (22 atoms): 91 s on 60 vCPUs (AMD EPYC).", "r²SCAN+rVV10 relaxation of a slab in our DFT code, 6 runs (88 to 184 atoms): 263 to 3,749 s each on 16 vCPUs (AMD EPYC, Intel Xeon).", "r²SCAN+rVV10 single point of a slab in our DFT code, 5 runs (88 to 184 atoms): 138 to 2,260 s each on 16 vCPUs (AMD EPYC).", "r²SCAN+rVV10 relaxation of a slab in our DFT code, 2 runs (96 atoms): 57 to 61 s each on 16 vCPUs (AMD EPYC).", "r²SCAN+rVV10 single point of a slab in our DFT code, 2 runs (96 atoms): 34 to 68 s each on 16 vCPUs (AMD EPYC, Intel Xeon)."]}